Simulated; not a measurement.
{"material": "P-1 HfZrO₄(001) [baddeleyite (001)] on P-3m1 GeSb₄Te₇(0001)", "family": "junctions of semiconductors and insulators", "design": {"substrate": "GeSb4Te7", "film": "HfZrO4", "fit": 1}, "method": "Our DFT code. r²SCAN+rVV10 with PAW at 480 eV and a dipole correction, on two stoichiometric slabs that meet at one interface, in vacuum. A metal's slab is about 12 Å thick, and another's about 18 to 22 Å, or less in the densest crystals. The learned potential PET-MAD, with D3, thins the strained film, relaxes each slab's far face, and searches the placings of a few stored endings. It moves a magnetic metal, and some other magnets, only as a whole, and those thin as a usual metal does. For up to three pairs of endings, DFT then relaxes up to 6 Å on each side of the interface, with the rest of the film rigid, and the same atoms of each slab alone. The values are those of the pair with the highest work of separation less the cost of its two cuts, which is the potential's less what the bare slabs gain in DFT. Band edges are the unstrained bulk crystals' in HSE06, plus spin–orbit shifts from r²SCAN in VASP where an element is as heavy as Cu (in a magnet, only with Se, Br, Te or I). They are lined up by the atoms' potentials in each slab's middle, and followed to the interface along any field there. Where a metal's carriers enter r²SCAN's own bands, they are read just behind the relaxed atoms. The crystals were relaxed once beforehand in VASP's r²SCAN+rVV10, and PET-MAD ranked their faces.", "check_against_measurements": {"summary": "The valence offsets were compared with published measurements on 103 pairs, whatever face was measured, and the conduction offsets on 40, many of them derived from measured gaps. They were 0.91 and 0.93 eV off (root mean square). Half of the valence offsets were within 0.38 eV, but 19 missed by over 1 eV, and the worst by 3.9 eV. Sorted afterwards, those with a face that is said to be made neutral by a partly filled plane, or with a warning of a field, did no better than predicting no change, and those with a gap of over 6 eV were about 1.2 eV off. The work and the dipole are unchecked. About a fifth of the library was added after this comparison: most of its magnets, ordered alloys and semimetals, every crystal of over 24 atoms, and those with Pr, Nd or a noble gas.", "properties": {"valence offset": {"bar": "missed, with a mean error in a change of 0.92 eV, against a bar of 0.35 and 1.76 for predicting no change", "least_change_taken_as_resolved": "0.95 eV"}, "conduction offset": {"bar": "missed, with a mean error in a change of 0.70 eV, against a bar of 0.35 and 1.42 for predicting no change", "least_change_taken_as_resolved": "0.95 eV"}}}, "no_result": "The band edges of bulk GeSb₄Te₇ couldn't be calculated, so no DFT was run on the interface. The electrons did not reach self-consistency.", "run_times": ["r²SCAN+rVV10 potentials and edges of a bulk crystal in our DFT code, 2 runs (12 atoms): 6 to 17 s each on 16 vCPUs (AMD EPYC).", "HSE06 band edges of a bulk crystal in our DFT code, 2 runs (12 atoms): 9 to 36 s each on 16 vCPUs (AMD EPYC).", "structure search with the learned potential PET-MAD and D3 (204 atoms): 516 s on 16 vCPUs (Intel Xeon)."]}